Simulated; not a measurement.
{"material": "Fm-3m TiN(100) on Pm-3m CsPbF₃(100)", "family": "metals on semiconductors and insulators", "design": {"substrate": "CsPbF3", "film": "TiN", "fit": 1}, "method": "One abrupt interface between two stoichiometric slabs in vacuum, at 0 K, with the film strained to the substrate. Indices are on the axes of each space group's standard setting. Each crystal was relaxed beforehand in r²SCAN+rVV10 in VASP. The learned potential PET-MAD ranked its faces and endings, and with D3 chose the arrangement, and but for magnetic metals and some other magnets set the film's thinning and inner displacements and each slab's far face, which DFT holds as they are. r²SCAN+rVV10 in our DFT code (PAW, 480 eV, dipole correction) relaxed up to 6 Å on each side of the interface, and the same atoms of each slab alone, for up to three pairs of endings. The values are those of the pair with the highest work of separation less the cost of its two cuts, which is the potential's less what the bare slabs gain in DFT. Band edges are those of the unstrained bulk crystals in HSE06, plus any spin–orbit shift, lined up by the atoms' potentials in each slab's middle, and followed to the interface along any field there. The spin–orbit shifts of CsPbF₃ are HSE06's own, on that build. They're how far the whole zone's edges move, against the mean potential, when the coupling is turned on.", "check_against_measurements": {"summary": "The barriers were compared with published measurements on 249 pairs, whatever face was measured and with a pair's two barriers related by its measured gap, and were 0.45 eV off for electrons and 0.53 for holes (root mean square), with the largest misses on wide gaps. Their differences between two substrates under one metal beat predicting none, though for electrons only narrowly without the gaps of over 5 eV, but those between two metals on one substrate didn't: they were 0.44 eV off against 0.38, though 70% of those measured at 0.2 eV or more had the right sign. The works were compared with those of 62 pairs, mostly from liquid drops on ceramics or glass and then raised by 28% (the median by which the solid metals' calculated surface energies exceed their liquids' measured surface tensions), and were 0.76 J/m² too high on average, most of all on nitrides, SiC and diamond, and their differences were worse than predicting none (1.04 against 0.54 J/m²). The dipole is unchecked. Where two metals' barriers were calculated to differ by 0.65 eV or more, the measured difference was typically a third of that, so a ranking of metals is the calculation's, and may not hold in real contacts. The 25 electron barriers that were calculated at 0.6 eV or less, with 1.5 eV or more for holes, were 0.5 eV too low on average. About a fifth of the library was added after this comparison: most of its magnets, ordered alloys and semimetals, every crystal of over 24 atoms, and those with Pr, Nd or a noble gas. Eleven electron barriers with those metals, seven of them Cr's, were then 0.77 eV off, or 0.43 without Cr on BN, which was 2.2 eV too low. Three more were stopped unfinished.", "properties": {"electron barrier": {"bar": "missed, with an error in a change of substrate of 0.63 eV, against a bar of 0.40 and 1.31 for predicting no change", "least_change_taken_as_resolved": "0.65 eV"}, "hole barrier": {"bar": "missed, with an error in a change of substrate of 0.80 eV, against a bar of 0.40 and 1.71 for predicting no change", "least_change_taken_as_resolved": "0.8 eV"}}, "failed": {"a barrier's change between two metals on one substrate": "an error of 0.44 eV, against a bar of 0.40 and 0.38 for predicting no change", "work of separation": "an error in a change of 1.04 J/m², against a bar of 0.45 and 0.54 for predicting no change"}}, "known_limit": "Against measurements of liquid metals on crystals with a gap, this method's works of separation did worse than predicting no change. They are those of ideal, clean faces, and can be many times the measured ones, above all on diamond, SiC and nitrides.", "warnings": ["Nothing tests how far the two crystals would react in time, or whether this interface could be grown. Other faces, endings or oxygen contents can give very different values."], "caution": "Some of these results are doubtful; see the notes after them.", "substrate": {"formula": "CsPbF3", "space_group": "Pm-3m", "lattice_lengths_A": [4.801, 4.801, 4.801], "face": "(100)", "cells_in_the_ending": 1, "outer_planes_before_relaxing": "CsF, PbF₂ at 2.4 Å", "on_the_relaxed_bare_face": "each element's outermost atom lies at a depth of 0.0 Å for F, 0.1 Å for Cs and 2.3 Å for Pb", "hse06_gap_eV": 2.59, "r2scan_rvv10_gap_without_spin_orbit_coupling_eV": 3.04, "spin_orbit_coupling_included": true, "bare_ionisation_energy_eV": 3.72, "bare_electron_affinity_eV": 1.13}, "film": {"formula": "TiN", "space_group": "Fm-3m", "lattice_lengths_A": [4.233, 4.233, 4.233], "face": "(100)", "cells_in_the_ending": 1, "outer_planes_before_relaxing": "TiN, TiN at 2.1 Å", "on_the_relaxed_bare_face": "each element's outermost atom lies at a depth of 0.0 Å for N and 0.2 Å for Ti", "note": "The lattice lengths are the unstrained crystal's, and the bare levels the strained film's.", "bare_work_function_eV": 2.89}, "fit": "5 cells of TiN(100) on 2 of CsPbF₃(100), with [031] along [011], in 46.1 Å² and 100 atoms; the film is strained by +1.5% and +1.5% in the plane and −0.4% along its normal", "values": {"electron_barrier_eV": null, "hole_barrier_eV": null, "work_of_separation_J_per_m2": 0.56, "shortest_distance_across_A": 2.1, "interface_dipole_eV": null}, "standard_errors": {"electron_barrier_eV": null, "hole_barrier_eV": null, "interface_dipole_eV": null, "shortest_distance_across_A": 0.01}, "definitions": {"electron_barrier_eV": "The substrate's conduction edge less the Fermi level.", "hole_barrier_eV": "The Fermi level less the substrate's valence edge.", "work_of_separation_J_per_m2": "The energy to part the interface into two relaxed slabs, with the film still strained.", "shortest_distance_across_A": "The shortest distance between an atom of the substrate and one of the film.", "interface_dipole_eV": "How far joining raises the film's levels against the substrate's, from where a common vacuum level puts them.", "standard_errors": "Rough allowances for tied endings, a field in a slab, charge in r²SCAN's bands or a semimetal's gap on the k-mesh. They aren't statistical, and leave out the method's own error."}, "search": ["the learned potential PET-MAD, with D3's dispersion, relaxed 32 placings of 2 pairs of endings, and has a work of separation of 0.73 J/m² for this one", "CsPbF₃ ends, before relaxing and in one cell of its face, in CsF, PbF₂ at 2.4 Å", "TiN ends, before relaxing and in one cell of its face, in TiN, TiN at 2.1 Å"], "other_endings": null, "bonding": "shortest distance across 2.10 Å (Ti–F, the film's atom first); contacts within 1.17 times their covalent radii and 0.7 Å of both atoms' shortest: Ti–F 4.3 per nm² at 2.10–2.16 Å, N–Cs 6.5 per nm² at 3.00–3.41 Å, Ti–Cs 6.5 per nm² at 3.15–3.67 Å", "structure": {"cell_A": [[4.801, 4.801, 0.0], [-4.801, 4.801, 0.0], [0.0, 0.0, 43.2]], "symbols": "Pb F F Cs F Pb F F Cs F Pb F F Cs F Pb F F Cs F Pb F F Cs F Pb F F Cs F Pb F F Cs F Pb F F Cs F Ti N Ti N Ti N Ti N Ti N Ti N Ti N Ti N Ti N Ti N Ti N Ti N Ti N Ti N Ti N Ti N Ti N Ti N Ti N Ti N Ti N Ti N Ti N Ti N Ti N Ti N Ti N Ti N Ti N Ti N", "substrate_atoms": 40, "positions_from_the_learned_potential_A": [[2.39, 2.4, 6.81], [-0.0, 2.4, 7.22], [-2.41, 4.8, 7.22], [4.8, 4.8, 9.16], [2.4, 2.4, 9.02], [2.4, 2.4, 11.51], [0.0, 2.4, 11.51], [-2.4, 4.8, 11.51], [0.0, 0.0, 13.91], [2.4, 2.4, 13.91], [2.4, 2.4, 16.31], [0.0, 2.4, 16.31], [-2.4, 4.8, 16.31], [0.0, 0.0, 18.71], [2.4, 2.4, 18.71], [2.39, 2.4, 20.97], [0.05, 2.41, 20.68], [-2.42, 4.77, 20.72], [-4.72, 4.76, 22.89], [1.09, 2.38, 23.76], [2.39, 7.2, 6.81], [-0.0, 7.2, 7.22], [2.39, 4.8, 7.22], [-0.01, 4.8, 9.16], [2.4, 7.2, 9.02], [-2.4, 2.4, 11.51], [-0.0, 7.2, 11.51], [2.4, 4.8, 11.51], [0.0, 4.8, 13.91], [-2.4, 2.4, 13.91], [-2.4, 2.4, 16.31], [-0.0, 7.2, 16.31], [2.4, 4.8, 16.31], [0.0, 4.8, 18.71], [-2.4, 2.4, 18.71], [-2.37, 2.41, 20.99], [0.04, 7.24, 20.75], [2.41, 4.76, 20.78], [0.01, 4.83, 22.83], [-2.14, 3.24, 23.72], [-0.04, 4.24, 36.22], [-1.0, 6.16, 36.39], [-1.01, 6.16, 34.24], [-0.04, 4.24, 34.26], [-0.05, 4.24, 32.17], [-1.0, 6.16, 32.14], [-1.01, 6.16, 30.03], [-0.05, 4.23, 30.06], [-0.07, 4.2, 27.94], [-1.0, 6.15, 27.96], [-1.0, 6.17, 26.02], [-0.04, 4.27, 25.8], [2.84, 3.28, 36.22], [1.88, 5.2, 36.39], [1.87, 5.2, 34.24], [2.84, 3.28, 34.26], [2.83, 3.28, 32.17], [1.88, 5.2, 32.14], [1.87, 5.2, 30.03], [2.83, 3.28, 30.07], [2.8, 3.27, 27.98], [1.88, 5.2, 27.96], [1.88, 5.2, 26.02], [2.86, 3.29, 25.82], [-1.0, 1.36, 36.22], [-1.96, 3.28, 36.39], [-1.97, 3.28, 34.24], [-1.0, 1.36, 34.26], [-1.01, 1.36, 32.17], [-1.96, 3.28, 32.14], [-1.97, 3.27, 30.02], [-1.01, 1.36, 30.06], [-0.99, 1.4, 27.95], [-1.97, 3.28, 27.9], [-2.01, 3.27, 25.8], [-1.02, 1.32, 25.79], [-2.93, 5.2, 36.22], [0.92, 2.32, 36.39], [0.91, 2.32, 34.24], [-2.92, 5.2, 34.26], [-2.93, 5.2, 32.17], [0.92, 2.32, 32.14], [0.91, 2.32, 30.02], [-2.93, 5.2, 30.07], [-2.93, 5.2, 27.95], [0.92, 2.31, 27.91], [0.94, 2.32, 25.82], [-2.93, 5.2, 25.81], [0.92, 7.12, 36.22], [-0.04, 9.04, 36.39], [-0.05, 9.04, 34.24], [0.92, 7.12, 34.26], [0.91, 7.12, 32.17], [-0.04, 9.04, 32.14], [-0.05, 9.05, 30.04], [0.91, 7.12, 30.07], [0.94, 7.12, 27.97], [-0.06, 9.04, 27.98], [-0.07, 9.02, 26.05], [0.88, 7.1, 25.8]], "relaxed_positions_A": [[2.39, 2.4, 6.81], [-0.0, 2.4, 7.22], [-2.41, 4.8, 7.22], [4.8, 4.8, 9.16], [2.4, 2.4, 9.02], [2.4, 2.4, 11.51], [0.0, 2.4, 11.51], [-2.4, 4.8, 11.51], [0.0, 0.0, 13.91], [2.4, 2.4, 13.91], [2.4, 2.4, 16.31], [0.0, 2.4, 16.31], [-2.4, 4.8, 16.31], [0.0, 0.0, 18.71], [2.4, 2.4, 18.71], [2.38, 2.39, 21.03], [0.02, 2.41, 20.64], [-2.41, 4.74, 20.67], [-4.7, 4.75, 22.9], [1.07, 2.37, 23.69], [2.39, 7.2, 6.81], [-0.0, 7.2, 7.22], [2.39, 4.8, 7.22], [-0.01, 4.8, 9.16], [2.4, 7.2, 9.02], [-2.4, 2.4, 11.51], [0.0, 7.2, 11.51], [2.4, 4.8, 11.51], [0.0, 4.8, 13.91], [-2.4, 2.4, 13.91], [-2.4, 2.4, 16.31], [0.0, 7.2, 16.31], [2.4, 4.8, 16.31], [0.0, 4.8, 18.71], [-2.4, 2.4, 18.71], [-2.36, 2.41, 21.04], [0.02, 7.24, 20.7], [2.43, 4.73, 20.73], [0.02, 4.81, 22.83], [-2.16, 3.24, 23.62], [-0.06, 4.24, 36.18], [-1.02, 6.16, 36.34], [-1.02, 6.16, 34.19], [-0.06, 4.24, 34.21], [-0.06, 4.24, 32.12], [-1.02, 6.16, 32.09], [-1.03, 6.16, 29.98], [-0.06, 4.24, 30.02], [-0.09, 4.21, 27.9], [-1.01, 6.16, 27.91], [-1.03, 6.18, 25.97], [-0.05, 4.26, 25.77], [2.82, 3.28, 36.18], [1.86, 5.2, 36.34], [1.86, 5.2, 34.19], [2.82, 3.28, 34.21], [2.82, 3.28, 32.12], [1.86, 5.2, 32.09], [1.86, 5.2, 29.99], [2.82, 3.28, 30.03], [2.78, 3.27, 27.94], [1.86, 5.2, 27.91], [1.88, 5.21, 25.97], [2.84, 3.3, 25.79], [-1.02, 1.36, 36.18], [-1.98, 3.28, 36.34], [-1.98, 3.28, 34.19], [-1.02, 1.36, 34.21], [-1.02, 1.36, 32.12], [-1.98, 3.28, 32.09], [-1.98, 3.28, 29.98], [-1.02, 1.36, 30.02], [-0.99, 1.4, 27.91], [-1.99, 3.28, 27.86], [-2.01, 3.26, 25.78], [-1.02, 1.33, 25.77], [-2.94, 5.2, 36.18], [0.9, 2.32, 36.34], [0.9, 2.32, 34.19], [-2.94, 5.2, 34.21], [-2.94, 5.2, 32.12], [0.9, 2.32, 32.09], [0.9, 2.32, 29.98], [-2.94, 5.2, 30.02], [-2.94, 5.2, 27.92], [0.9, 2.32, 27.86], [0.92, 2.34, 25.79], [-2.95, 5.2, 25.79], [0.9, 7.12, 36.18], [-0.06, 9.04, 36.34], [-0.06, 9.04, 34.19], [0.9, 7.12, 34.21], [0.9, 7.12, 32.12], [-0.06, 9.04, 32.09], [-0.05, 9.04, 29.99], [0.9, 7.12, 30.03], [0.93, 7.13, 27.93], [-0.07, 9.04, 27.93], [-0.06, 9.03, 26.0], [0.87, 7.11, 25.77]], "largest_force_eV_per_A": 0.024}, "notes_on_the_results": {"warnings": ["Alone, the slab of CsPbF₃ carries a field, by which its bare levels were moved 0.13 eV.", "The joined cell has rearranged, moving an atom of F in CsPbF₃ by 1.3 Å, and another search could end elsewhere.", "The comparison with measurements had no search of the whole zone, and took every spin–orbit shift from r²SCAN, so it doesn't test how the edges of CsPbF₃ are found here.", "Another pair of endings ties with the first, in this ranking or in the potential's alone, so its values could have come first."], "why_null": "Values of electron_barrier_eV, hole_barrier_eV, interface_dipole_eV and other_endings that aren't known to be sound are left out."}, "run_times": ["structure search with the learned potential PET-MAD and D3 (100 atoms): 169 s on 16 vCPUs (AMD EPYC).", "r²SCAN+rVV10 potentials and edges of a bulk crystal in our DFT code (5 atoms): 5 s on 16 vCPUs (AMD EPYC).", "HSE06 band edges of a bulk crystal in our DFT code (5 atoms): 5 s on 16 vCPUs (AMD EPYC).", "r²SCAN+rVV10 relaxation of a slab in our DFT code, 5 runs (40 to 100 atoms): 24 to 421 s each on 16 vCPUs (AMD EPYC, Intel Xeon).", "r²SCAN+rVV10 single point of a slab in our DFT code, 5 runs (40 to 100 atoms): 45 to 320 s each on 16 vCPUs (AMD EPYC, Intel Xeon).", "HSE06 band edges of CsPbF₃, at listed points and over the zone, in our DFT code (5 atoms): 9 s on 16 vCPUs (AMD EPYC).", "HSE06 band edges of CsPbF₃ over the zone, without and with spin–orbit coupling, each started from r²SCAN, in our DFT code (5 atoms): 24 s on 16 vCPUs (Intel Xeon)."]}